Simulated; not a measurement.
{"series": "Slip in rutile-type TiO2", "what_changes": "the fault or slip", "about": "These values are gathered from the members' own records, and the series may have further members that aren't given here. A pair of members is compared in the methods that have both. The methods disagree on it if two put it in opposite orders, each by more than any stated margin, and it's otherwise too close to tell if one is within that margin. Signs are counted likewise. A percentage is null where the mean size is within the margin. Agreement between methods doesn't show that they're right.", "quantities": [{"quantity": "the highest energy on the straight path, in mJ/m²", "methods_and_checks": ["r²SCAN relaxed a member in the DFT code, with plane waves and PAW, and any other functional is a single point on that structure, scaled to its own volume but for HSE06 and TASK. The energy of slip hasn't been checked against measurements."], "members": [{"member": "slip by [0 0 1] on (0 1 0)", "note": "Bonds far from the fault changed by up to 0.04 Å (2%), so the crystal is soft or unstable, and the energy depends on the cell's height.", "r2SCAN": 1888.0, "HSE06": 1841.0, "PBEsol": 1759.0, "LDA": 2045.0}, {"member": "slip by [0 0 1] on (1 1 0)", "r2SCAN": 1334.0, "HSE06": 1271.0, "PBEsol": 1241.0, "LDA": 1506.0}, {"member": "slip by [1 0 -1] on (1 0 1)", "note": "Bonds far from the fault changed by up to 0.15 Å (8%), so the crystal is soft or unstable, and the energy depends on the cell's height.", "r2SCAN": 2161.0, "HSE06": 2107.0, "PBEsol": 2017.0, "LDA": 2439.0}, {"member": "slip by [1 0 0] on (0 0 1)", "note": "Bonds far from the fault changed by up to 0.09 Å (5%), so the crystal is soft or unstable, and the energy depends on the cell's height. On the straight path the crystal came apart at 0.44 and 0.50 of the vector, so the energy there is that of two constrained faces, and no barrier to slip.", "r2SCAN": 3381.0, "HSE06": 3252.0, "PBEsol": 3175.0, "LDA": 3736.0}, {"member": "slip by [1 1 0] on (0 0 1)", "note": "A relaxation ended before it had converged. Bonds far from the fault changed by up to 0.09 Å (5%), so the crystal is soft or unstable, and the energy depends on the cell's height. On the straight path the crystal came apart at 0.38, 0.44 and 0.50 of the vector, so the energy there is that of two constrained faces, and no barrier to slip.", "r2SCAN": 3458.0, "HSE06": 3260.0, "PBEsol": 3213.0, "LDA": 3860.0}], "agreement": {"margin": 5.0, "all methods": {"on_each_member's_sign": {"agree": 5, "disagree": 0}, "on_each_pair's_order": {"agree": 10, "disagree": 0}}, "HSE06 against r2SCAN": {"on_each_member's_sign": {"agree": 5, "disagree": 0}, "on_each_pair's_order": {"agree": 10, "disagree": 0}, "mean_difference": -98.2, "mean_absolute_difference_as_percent_of_the_mean_size": 4.0, "mean_absolute_difference_in_changes_between_members_as_percent_of_their_mean_size": 6.6}, "PBEsol against r2SCAN": {"on_each_member's_sign": {"agree": 5, "disagree": 0}, "on_each_pair's_order": {"agree": 10, "disagree": 0}, "mean_difference": -163.0, "mean_absolute_difference_as_percent_of_the_mean_size": 6.7, "mean_absolute_difference_in_changes_between_members_as_percent_of_their_mean_size": 6.6}, "LDA against r2SCAN": {"on_each_member's_sign": {"agree": 5, "disagree": 0}, "on_each_pair's_order": {"agree": 10, "disagree": 0}, "mean_difference": 273.0, "mean_absolute_difference_as_percent_of_the_mean_size": 11.2, "mean_absolute_difference_in_changes_between_members_as_percent_of_their_mean_size": 11.7}}}, {"quantity": "the highest energy on the path that relaxes sideways, in mJ/m²", "methods_and_checks": ["r²SCAN relaxed a member in the DFT code, with plane waves and PAW, and any other functional is a single point on that structure, scaled to its own volume but for HSE06 and TASK. The energy of slip hasn't been checked against measurements."], "members": [{"member": "slip by [0 0 1] on (0 1 0)", "note": "Bonds far from the fault changed by up to 0.04 Å (2%), so the crystal is soft or unstable, and the energy depends on the cell's height.", "r2SCAN": 1597.0, "HSE06": 1675.0, "PBEsol": 1434.0, "LDA": 1527.0}, {"member": "slip by [0 0 1] on (1 1 0)", "r2SCAN": 1223.0, "HSE06": 1116.0, "PBEsol": 1135.0, "LDA": 1427.0}, {"member": "slip by [1 0 -1] on (1 0 1)", "note": "Bonds far from the fault changed by up to 0.15 Å (8%), so the crystal is soft or unstable, and the energy depends on the cell's height.", "r2SCAN": 1910.0, "HSE06": 1810.0, "PBEsol": 1800.0, "LDA": 2198.0}], "agreement": {"margin": 5.0, "all methods": {"on_each_member's_sign": {"agree": 3, "disagree": 0}, "on_each_pair's_order": {"agree": 3, "disagree": 0}}, "HSE06 against r2SCAN": {"on_each_member's_sign": {"agree": 3, "disagree": 0}, "on_each_pair's_order": {"agree": 3, "disagree": 0}, "mean_difference": -43.0, "mean_absolute_difference_as_percent_of_the_mean_size": 6.0, "mean_absolute_difference_in_changes_between_members_as_percent_of_their_mean_size": 26.9}, "PBEsol against r2SCAN": {"on_each_member's_sign": {"agree": 3, "disagree": 0}, "on_each_pair's_order": {"agree": 3, "disagree": 0}, "mean_difference": -120.0, "mean_absolute_difference_as_percent_of_the_mean_size": 7.6, "mean_absolute_difference_in_changes_between_members_as_percent_of_their_mean_size": 10.9}, "LDA against r2SCAN": {"on_each_member's_sign": {"agree": 3, "disagree": 0}, "on_each_pair's_order": {"agree": 3, "disagree": 0}, "mean_difference": 141.0, "mean_absolute_difference_as_percent_of_the_mean_size": 11.9, "mean_absolute_difference_in_changes_between_members_as_percent_of_their_mean_size": 52.1}}}]}